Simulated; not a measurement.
{"formula": "Ti3Rh4Cu", "space_group": "R-3m", "property": "orbital make-up of the electronic states", "method": {"name": "r²SCAN, with Löwdin's projections of the states", "program": "our DFT code", "known_error": "In our tests on 61 crystals, our DFT code and VASP agreed within 0.05 eV on a centre and 1 point on a share nine times in ten, but another choice of orbitals often changes a share by 10 to 60% of itself, and typically moves a centre by 0.1 eV, or by 0.3 for an early metal's d and 0.7 for a metal's p."}, "notes": ["Our DFT code projects the states on free atoms' orbitals, made orthogonal by Löwdin's method, and our own script averages over energy, so counts and shares are approximate.", "A shell's centre is the mean energy of the middle 80% of its filled states, over all its element's atoms, and its marks are the means around their 10% and 90% points. Its count includes its share of the bonds, so a formally empty shell has one too.", "Energies are from the Fermi level, and states are counted down to −12 eV, or −17 for Ti 3d. A shell may have gaps between its marks, so its centre is a mean and needn't be a level. Weight in a distant band can pull a mark far out, and the centre too.", "Densities of states are of both spins, and are converged to about 5%, except beside narrow peaks and in dips. Those at the Fermi level are averaged over about 0.1 eV, so beside a steep edge they take in its tail.", "The rest of the states lies in shells that aren't named, such as most elements' outer s, or in no orbital, as between the atoms. Most metals' empty p shells aren't projected on, so their neighbours' counts and shares take in part of that weight."], "values": {"filled_shells": {"Ti 3d": {"electrons_per_atom": 2.7, "centre_eV": -3.18, "lower_mark_eV": -5.2, "upper_mark_eV": -0.8}, "Rh 4d": {"electrons_per_atom": 8.3, "centre_eV": -3.59, "lower_mark_eV": -5.2, "upper_mark_eV": -1.8}, "Cu 3d": {"electrons_per_atom": 9.7, "centre_eV": -2.89, "lower_mark_eV": -4.5, "upper_mark_eV": -1.7}}, "states_at_the_fermi_level_per_eV_per_atom": 0.64, "mean_states_per_eV_per_atom_in_ranges_from_the_fermi_level": {"−1.5 to 0 eV": 0.44, "−0.3 to 0 eV": 0.35, "0 to 0.3 eV": 1.24, "0 to 1.5 eV": 1.42}, "shares_at_the_fermi_level_percent": {"Ti 3d": 48, "Rh 4d": 39, "Cu 3d": 1, "the rest": 12}, "states_at_the_fermi_level_per_eV_per_atom_of_its_element": {"Ti 3d": 0.81, "Rh 4d": 0.5, "Cu 3d": 0.06}}, "structure": {"cell": {"a": 4.305, "c": 21.161}, "sites": [["Ti", "3a", 0, 0, 0], ["Ti", "6c", 0, 0, 0.2422], ["Rh", "6c", 0, 0, 0.1196], ["Rh", "6c", 0, 0, 0.3712], ["Cu", "3b", 0, 0, 0.5]], "relaxed_in": "r²SCAN", "starting_structure": "a guess, made by putting other elements into another crystal's structure, and relaxing or resizing it with learned potentials"}, "ground_state": {"method": "r²SCAN", "program": "our DFT code", "energy_above_hull_meV_per_atom": 0, "magnetic_order": "none"}, "notes_on_the_results": {"notes": ["Within 1.5 eV of the Fermi level the density of states, per eV and atom and averaged over about 0.1 eV, is highest (1.76) at +1.25 eV. Within 1.5 eV of the Fermi level it is lowest (0.22) at −0.45 eV."]}, "run_times": {"this_property": ["Our DFT code, r²SCAN single point with density of states (8 atoms, 10×10×10 k-mesh, 18×18×18 k-mesh for the density of states): 20 s on 16 vCPUs (AMD EPYC)."]}}